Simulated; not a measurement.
{"series": "Adsorption of HfCl4 on the bare (110) faces of rutile oxides, beyond DFT", "what_changes": "the metal", "about": "These values are gathered from the members' own records, and the series may have further members that aren't given here. A pair of members is compared in the methods that have both. The methods disagree on it if two put it in opposite orders, each by more than any stated margin, and it's otherwise too close to tell if one is within that margin. Signs are counted likewise. A percentage is null where the mean size is within the margin. Agreement between methods doesn't show that they're right.", "quantities": [{"quantity": "adsorption energy, in eV", "methods_and_checks": ["Plane-wave PAW DFT, with one adsorbate in a periodic slab's cell. A learned potential proposed the poses, r²SCAN+rVV10 relaxed the best, and the other functionals took its lowest structure, which they relaxed again on metals and left as it was elsewhere, so another form may be lower in them. Each value is for the lowest structure found in which the adsorbate stays whole, counted from the clean slab and the free adsorbate, and is negative for binding. A member that reacted in every start, or in effect in its lowest structure, is missing. Reactions weren't searched for and no barrier was calculated, so a member with no remark on a lower product may be only metastable too. Members can also differ in their cell, as each one's coverage shows, and unlike surfaces in their slab's thickness and in how fully they're ended. The methods beyond DFT are single points on r²SCAN+rVV10's structures. The RPA takes the whole slab and PBEsol's orbitals, and rSE adds renormalised single excitations. A CCSD(T)-corrected value is RPA+rSE's on the slab, or failing that r²SCAN+rVV10's, plus CCSD(T)'s difference from it on a capped cluster."], "members": [{"member": "bare rutile TiO₂(110)", "note": "0.9 per nm²; Hf bonded to the surface's O at 2.07 Å; the search also met a lower product of a reaction, at -3.15 eV in r²SCAN+rVV10; in r²SCAN+rVV10 its class is unchecked against measurements; in RPA+rSE its class is unchecked against measurements", "RPA+rSE": -2.88, "RPA": -1.95, "r²SCAN+rVV10": -2.22, "rev-vdW-DF2": -1.8, "RPBE-D3": -1.48, "HSE06-D3": -2.52, "ωB97M-V": -2.36}, {"member": "bare rutile SnO₂(110)", "note": "0.8 per nm²; Hf bonded to the surface's O at 2.08 Å, with 2 Hf–Cl bonds much stretched; the search also met a lower product of a reaction, at -4.23 eV in r²SCAN+rVV10; in r²SCAN+rVV10 its class is unchecked against measurements; its own record has a doubt; in RPA+rSE its class is unchecked against measurements", "RPA+rSE": -3.02, "RPA": -2.94, "r²SCAN+rVV10": -3.27, "rev-vdW-DF2": -2.65, "RPBE-D3": -2.39, "HSE06-D3": -3.46, "ωB97M-V": -3.54}], "agreement": {"margin": 0.05, "all methods": {"on_each_member's_sign": {"agree": 2, "disagree": 0}, "on_each_pair's_order": {"agree": 1, "disagree": 0}}, "RPA against RPA+rSE": {"on_each_member's_sign": {"agree": 2, "disagree": 0}, "on_each_pair's_order": {"agree": 1, "disagree": 0}, "mean_difference": 0.505, "mean_absolute_difference_as_percent_of_the_mean_size": 17.1, "mean_absolute_difference_in_changes_between_members_as_percent_of_their_mean_size": 607.1}, "r²SCAN+rVV10 against RPA+rSE": {"on_each_member's_sign": {"agree": 2, "disagree": 0}, "on_each_pair's_order": {"agree": 1, "disagree": 0}, "mean_difference": 0.205, "mean_absolute_difference_as_percent_of_the_mean_size": 15.4, "mean_absolute_difference_in_changes_between_members_as_percent_of_their_mean_size": 650.0}, "rev-vdW-DF2 against RPA+rSE": {"on_each_member's_sign": {"agree": 2, "disagree": 0}, "on_each_pair's_order": {"agree": 1, "disagree": 0}, "mean_difference": 0.725, "mean_absolute_difference_as_percent_of_the_mean_size": 24.6, "mean_absolute_difference_in_changes_between_members_as_percent_of_their_mean_size": 507.1}, "RPBE-D3 against RPA+rSE": {"on_each_member's_sign": {"agree": 2, "disagree": 0}, "on_each_pair's_order": {"agree": 1, "disagree": 0}, "mean_difference": 1.01, "mean_absolute_difference_as_percent_of_the_mean_size": 34.4, "mean_absolute_difference_in_changes_between_members_as_percent_of_their_mean_size": 550.0}, "HSE06-D3 against RPA+rSE": {"on_each_member's_sign": {"agree": 2, "disagree": 0}, "on_each_pair's_order": {"agree": 1, "disagree": 0}, "mean_difference": -0.04, "mean_absolute_difference_as_percent_of_the_mean_size": 13.6, "mean_absolute_difference_in_changes_between_members_as_percent_of_their_mean_size": 571.4}, "ωB97M-V against RPA+rSE": {"on_each_member's_sign": {"agree": 2, "disagree": 0}, "on_each_pair's_order": {"agree": 1, "disagree": 0}, "mean_difference": 0.0, "mean_absolute_difference_as_percent_of_the_mean_size": 17.6, "mean_absolute_difference_in_changes_between_members_as_percent_of_their_mean_size": 742.9}}}]}